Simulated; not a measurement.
{"formula": "K3CmAs2S8", "space_group": "C2/c", "property": "orbital make-up of the electronic states", "method": {"name": "r²SCAN+rVV10, with Löwdin's projections of the states", "program": "our DFT code", "known_error": "In our tests on 61 crystals, our DFT code and VASP agreed within 0.05 eV on a centre and 1 point on a share nine times in ten, but another choice of orbitals often changes a share by 10 to 60% of itself, and typically moves a centre by 0.1 eV, or by 0.3 for an early metal's d and 0.7 for a metal's p."}, "notes": ["Our DFT code projects the states on free atoms' orbitals, made orthogonal by Löwdin's method, and our own script averages over energy, so counts and shares are approximate.", "A shell's centre is the mean energy of the middle 80% of its filled states, over all its element's atoms, and its marks are the means around their 10% and 90% points. Its count includes its share of the bonds, so a formally empty shell has one too.", "Energies are from the valence-band top, and states are counted down to −12 eV, or −17 for K 3p, Cm 6d, As 4s, As 4p and S 3p. A shell may have gaps between its marks, so its centre is a mean and needn't be a level. Weight in a distant band can pull a mark far out, and the centre too.", "In reality the 5f states of Cm are much changed by spin–orbit coupling and by correlation, which are left out, so their figures are only a rough guide.", "The shares of the highest filled and the lowest empty state are means over any states that are degenerate with them. Those within 0.3 eV can differ, since a flatter band nearby can outweigh that state.", "The rest of the states lies in shells that aren't named, such as most elements' outer s, or in no orbital, as between the atoms. Most metals' empty p shells aren't projected on, so their neighbours' counts and shares take in part of that weight.", "The d shell of Cm is wide enough to take in part of the neighbours' states, so its weight in the filled states can be too high.", "The remaining notes are on the crystal's structure and ground state.", "Nearly all the compounds of Cm from which the hull is built are copies of like elements' compounds, so a missing competing phase is likelier than usual.", "The gap in r²SCAN+rVV10 is typically 20 to 30% too narrow, by our tests.", "r²SCAN+rVV10 can choose the wrong magnetic order, or give one to a crystal that really has none."], "caution": "The crystal's structure or ground state is in some doubt; see the notes after the results.", "structure": {"cell": {"a": 10.369, "b": 18.595, "c": 8.745, "beta": 116.39}, "sites": [["K", "4a", 0, 0, 0], ["K", "4e", 0, 0.2361, 0.25], ["K", "4e", 0, 0.4955, 0.25], ["Cm", "4e", 0, 0.7435, 0.25], ["As", "8f", 0.2192, 0.3786, 0.1047], ["S", "8f", 0.0115, 0.3576, 0.5162], ["S", "8f", 0.1835, 0.1755, 0.6489], ["S", "8f", 0.2003, 0.1713, 0.062], ["S", "8f", 0.2455, 0.0083, 0.872]], "relaxed_in": "r²SCAN+rVV10", "starting_structure": "a guess, made by putting other elements into another crystal's structure, with its cell estimated from like compounds, by learned potentials and a fit to DFT's volumes"}, "values": {"filled_shells": {"K 3p": {"electrons_per_atom": 6.0, "centre_eV": -12.87, "lower_mark_eV": -13.3, "upper_mark_eV": -12.4}, "Cm 6d": {"electrons_per_atom": 1.8, "centre_eV": null, "lower_mark_eV": null, "upper_mark_eV": -0.8}, "Cm 5f": {"electrons_per_atom": 7.1, "centre_eV": -2.33, "lower_mark_eV": -2.6, "upper_mark_eV": -1.5}, "As 4s": {"electrons_per_atom": 1.4, "centre_eV": -12.89, "lower_mark_eV": -15.4, "upper_mark_eV": -8.1}, "As 4p": {"electrons_per_atom": 2.7, "centre_eV": null, "lower_mark_eV": null, "upper_mark_eV": -4.0}, "S 3p": {"electrons_per_atom": 4.7, "centre_eV": -1.92, "lower_mark_eV": -5.0, "upper_mark_eV": -0.5}}, "shares_within_0.3_eV_of_the_valence_band_top_percent": {"S 3p": 94, "Cm 5f": 2, "Cm 6d": 2, "the rest": 2}, "shares_within_0.3_eV_of_the_conduction_band_bottom_percent": {"S 3p": 50, "As 4s": 24, "Cm 6d": 7, "Cm 5f": 4, "As 4p": 1, "the rest": 15}, "shares_of_the_highest_filled_state_percent": {"S 3p": 97, "Cm 5f": 1, "the rest": 2}, "shares_of_the_lowest_empty_state_percent": {"S 3p": 48, "As 4s": 22, "Cm 6d": 4, "Cm 5f": 4, "As 4p": 1, "the rest": 21}, "other_spins_edge_below_the_valence_band_top_eV": 0.05, "other_spins_edge_above_the_conduction_band_bottom_eV": 0.01, "top_and_bottom_have_opposite_spins": true}, "ground_state": {"method": "r²SCAN+rVV10", "program": "our DFT code", "energy_above_hull_meV_per_atom": 0, "magnetic_order": "ferromagnetic", "kind_of_order_is_decided_in_this_method": false}, "notes_on_the_results": {"notes": ["Part of Cm 6d lies far down, among the s bands, which pull its lower mark down to −12.6 eV, and can pull its centre too, which comes out at −3.81 eV, so neither is given as a value.", "Part of As 4p lies far down, among the s bands, which pull its lower mark down to −12.4 eV, and can pull its centre too, which comes out at −6.78 eV, so neither is given as a value.", "The highest energy at which K 3p holds most of the states is −12.55 eV, and the next band begins 0.05 eV above that.", "The remaining notes are on the crystal's structure and ground state.", "The magnetic order is undecided, since the lowest states are too close to rank with confidence."]}, "run_times": {"this_property": ["Our DFT code, r²SCAN+rVV10 single point with density of states (28 atoms, 4×4×4 k-mesh, 8×8×8 k-mesh for the density of states, spin-polarised): 11 min on 16 vCPUs (Intel Xeon)."]}}